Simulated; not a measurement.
{"material": "Cmc2₁ Ca₃Ti₂O₇(110) on P-1 HfZrO₄(001) [baddeleyite (001)]", "family": "junctions of semiconductors and insulators", "design": {"substrate": "HfZrO4", "film": "Ca3Ti2O7", "fit": 1}, "method": "One abrupt interface between two stoichiometric slabs in vacuum, at 0 K, with the film strained to the substrate. Indices are on the axes of each space group's standard setting. Each crystal was relaxed beforehand in r²SCAN+rVV10 in VASP. The learned potential PET-MAD ranked its faces and endings, and with D3 chose the arrangement, and but for magnetic metals and some other magnets set the film's thinning and inner displacements and each slab's far face, which DFT holds as they are. r²SCAN+rVV10 in our DFT code (PAW, 480 eV, dipole correction) relaxed up to 6 Å on each side of the interface, and the same atoms of each slab alone, for up to three pairs of endings. The values are those of the pair with the highest work of separation less the cost of its two cuts, which is the potential's less what the bare slabs gain in DFT. Band edges are those of the unstrained bulk crystals in HSE06, plus any spin–orbit shift from r²SCAN in VASP, lined up by the atoms' potentials in each slab's middle, and followed to the interface along any field there.", "check_against_measurements": {"summary": "The valence offsets were compared with published measurements on 103 pairs, whatever face was measured, and the conduction offsets on 40, many of them derived from measured gaps. They were 0.91 and 0.93 eV off (root mean square). Half of the valence offsets were within 0.38 eV, but 19 missed by over 1 eV, and the worst by 3.9 eV. Sorted afterwards, those with a face that is said to be made neutral by a partly filled plane, or with a warning of a field, did no better than predicting no change, and those with a gap of over 6 eV were about 1.2 eV off. The work and the dipole are unchecked. About a fifth of the library was added after this comparison: most of its magnets, ordered alloys and semimetals, every crystal of over 24 atoms, and those with Pr, Nd or a noble gas.", "properties": {"valence offset": {"bar": "missed, with a mean error in a change of 0.92 eV, against a bar of 0.35 and 1.76 for predicting no change", "least_change_taken_as_resolved": "0.95 eV"}, "conduction offset": {"bar": "missed, with a mean error in a change of 0.70 eV, against a bar of 0.35 and 1.42 for predicting no change", "least_change_taken_as_resolved": "0.95 eV"}}}, "known_limit": "Our DFT code often warns that a k-mesh, which is shifted off Γ, lacks the crystal's symmetry. For 107 bulk crystals with that warning, the HSE06 gaps were within 0.1 eV of VASP's. Its effect on the slabs is untested.", "warnings": ["HfZrO₄ is a small ordered cell, which stands for a crystal whose mixed atoms are usually disordered. Its gap and band edges may differ from a random one's by a few tenths of an eV.", "Nothing tests how far the two crystals would react in time, or whether this interface could be grown. Other faces, endings or oxygen contents can give very different values."], "caution": "Some of these results are doubtful; see the notes after them.", "substrate": {"formula": "HfZrO4", "space_group": "P-1", "lattice_lengths_A": [5.118, 5.194, 5.295], "face": "(001)", "cells_in_the_ending": 1, "outer_planes_before_relaxing": "O, ZrO at 0.8 Å, HfO at 1.6 Å, O₂ at 2.5 Å (the cut goes through a plane of O₂, and leaves it partly filled, with O)", "on_the_relaxed_bare_face": "each element's outermost atom lies at a depth of 0.0 Å for O, 0.9 Å for Zr and 1.2 Å for Hf", "hse06_gap_eV": 5.37, "r2scan_rvv10_gap_without_spin_orbit_coupling_eV": 4.29, "spin_orbit_coupling_included": true, "bare_ionisation_energy_eV": 8.3, "bare_electron_affinity_eV": 2.93}, "film": {"formula": "Ca3Ti2O7", "space_group": "Cmc2_1", "lattice_lengths_A": [19.41, 5.4, 5.436], "face": "(110)", "cells_in_the_ending": 1, "outer_planes_before_relaxing": "O, CaO at 0.9 Å, TiO₂ at 1.2 Å, Ca at 1.7 Å (the cut goes through a plane of CaO₂, and leaves it partly filled, with O)", "on_the_relaxed_bare_face": "each element's outermost atom lies at a depth of 0.0 Å for O, 0.5 Å for Ca and 0.9 Å for Ti", "note": "The lattice lengths are the unstrained crystal's, and the bare levels the strained film's.", "hse06_gap_eV": 4.03, "r2scan_rvv10_gap_without_spin_orbit_coupling_eV": 2.87, "spin_orbit_coupling_included": false, "bare_ionisation_energy_eV": 6.92, "bare_electron_affinity_eV": 2.89}, "fit": "1 cell of Ca₃Ti₂O₇(110) on 2 of HfZrO₄(001), with [001] along [010], in 53.2 Å² and 192 atoms; the film is strained by +1.6% and −4.5% in the plane and +1.2% along its normal", "values": {"valence_offset_eV": -0.21, "conduction_offset_eV": -1.54, "work_of_separation_J_per_m2": 2.11, "shortest_distance_across_A": 1.9, "interface_dipole_eV": -1.58, "alignment": "staggered (type II), with the lower conduction edge in Ca₃Ti₂O₇ and the higher valence edge in HfZrO₄"}, "standard_errors": {"work_of_separation_J_per_m2": 0.01, "valence_offset_eV": 0.02, "conduction_offset_eV": 0.02, "interface_dipole_eV": 0.05}, "definitions": {"valence_offset_eV": "The film's valence edge less the substrate's.", "conduction_offset_eV": "The film's conduction edge less the substrate's.", "work_of_separation_J_per_m2": "The energy to part the interface into two relaxed slabs, with the film still strained.", "shortest_distance_across_A": "The shortest distance between an atom of the substrate and one of the film.", "interface_dipole_eV": "How far joining raises the film's levels against the substrate's, from where a common vacuum level puts them.", "standard_errors": "Rough allowances for tied endings, a field in a slab, charge in r²SCAN's bands or a semimetal's gap on the k-mesh. They aren't statistical, and leave out the method's own error."}, "search": ["the learned potential PET-MAD, with D3's dispersion, relaxed 32 placings of 2 pairs of endings, and has a work of separation of 2.13 J/m² for this one", "HfZrO₄ ends, before relaxing and in one cell of its face, in O, ZrO at 0.8 Å, HfO at 1.6 Å, O₂ at 2.5 Å (the cut goes through a plane of O₂, and leaves it partly filled, with O)", "Ca₃Ti₂O₇ ends, before relaxing and in one cell of its face, in O, CaO at 0.9 Å, TiO₂ at 1.2 Å, Ca at 1.7 Å (the cut goes through a plane of CaO₂, and leaves it partly filled, with O)", "HfZrO₄'s indices are on its ordered cell's axes, and its (001) is the (001) face of its parent baddeleyite"], "other_endings": ["in the same DFT with HfZrO₄ ending in O, HfO at 0.8 Å, ZrO at 1.5 Å, O₂ at 2.5 Å (the cut goes through a plane of O₂, and leaves it partly filled, with O), which ranks 0.04 J/m² behind: valence offset −0.24 eV, conduction offset −1.58 eV, dipole −1.68 eV and work of separation 2.12 J/m², with a bare ionisation energy of 8.36 eV for HfZrO₄ and Ti–O nearest across (its joined cell's furthest atom, of O, moved 0.71 Å)", "another pair of endings ties with the first, in this ranking or in the potential's alone, so its values could have come first"], "bonding": "shortest distance across 1.90 Å (Ti–O, the film's atom first); contacts within 1.17 times their covalent radii and 0.7 Å of both atoms' shortest: Ti–O 3.8 per nm² at 1.90–2.01 Å, O–Zr 5.6 per nm² at 2.04–2.18 Å, O–Hf 3.8 per nm² at 2.21–2.39 Å, Ca–O 9.4 per nm² at 2.30–2.65 Å", "structure": {"cell_A": [[0.012, 5.194, 0.0], [-10.236, 0.0, 0.0], [0.0, 0.0, 56.0]], "symbols": "O O Zr Hf O O O O Hf Zr O O O O Zr Hf O O O O Hf Zr O O O O Zr Hf O O O O Hf Zr O O O O Zr Hf O O O O Hf Zr O O O O Zr Hf O O O O Hf Zr O O O O Zr Hf O O O O Hf Zr O O O O Zr Hf O O O O Hf Zr O O O O Zr Hf O O O O Hf Zr O O O Ca O Ti O O Ca Ti O Ca O O O O Ca O Ti Ca O O Ti O O Ca Ca O O Ti O O Ca Ti O Ca O O O O Ca O Ti Ca O O Ti O O Ca Ca O O Ti O O Ca Ti O Ca O O O O Ca O Ti Ca O O Ti O O Ca Ca O O Ti O O Ca Ti O Ca O O O O Ca O Ti Ca O O Ti O Ca O", "substrate_atoms": 96, "positions_from_the_learned_potential_A": [[-2.31, 3.72, 7.06], [-0.01, 1.07, 7.4], [-3.55, 5.01, 7.95], [-1.18, 2.48, 8.23], [-4.76, 3.68, 8.71], [-2.76, 1.36, 9.12], [-2.37, 4.0, 9.63], [-0.43, 1.72, 10.16], [-3.85, 2.86, 10.54], [-1.61, 0.26, 10.92], [-5.05, 4.31, 11.28], [-3.2, 1.36, 11.88], [-2.72, 3.86, 12.19], [-0.9, 0.89, 12.87], [-4.28, 5.0, 13.15], [-2.07, 2.41, 13.58], [-0.34, 3.48, 13.85], [-3.63, 1.3, 14.56], [-3.14, 3.94, 14.77], [-1.31, 1.76, 15.48], [-4.7, 2.83, 15.75], [-2.49, 0.24, 16.18], [-0.75, 4.34, 16.46], [-4.07, 1.37, 17.17], [-3.56, 3.86, 17.39], [-1.76, 0.88, 18.1], [-0.02, 4.99, 18.37], [-2.93, 2.4, 18.8], [-1.21, 3.47, 19.08], [-4.5, 1.28, 19.78], [-4.0, 3.93, 20.0], [-2.18, 1.75, 20.7], [-0.45, 2.82, 20.98], [-3.36, 0.23, 21.41], [-1.62, 4.33, 21.68], [-4.93, 1.34, 22.41], [-4.42, 3.86, 22.66], [-2.6, 0.9, 23.32], [-0.86, 4.99, 23.55], [-3.81, 2.4, 24.03], [-2.03, 3.46, 24.31], [-0.13, 1.25, 24.94], [-4.77, 3.88, 25.38], [-2.9, 1.65, 25.95], [-1.08, 2.81, 26.07], [-4.17, 0.29, 26.59], [-2.43, 4.11, 26.94], [-0.77, 1.36, 27.53], [-7.43, 3.72, 7.06], [-5.13, 1.07, 7.4], [-8.67, 5.01, 7.95], [-6.3, 2.48, 8.23], [-9.88, 3.68, 8.71], [-7.87, 1.36, 9.12], [-7.49, 4.0, 9.63], [-5.55, 1.72, 10.16], [-8.97, 2.86, 10.54], [-6.73, 0.26, 10.92], [-10.17, 4.31, 11.28], [-8.32, 1.36, 11.88], [-7.84, 3.86, 12.19], [-6.02, 0.89, 12.87], [-9.4, 5.0, 13.15], [-7.19, 2.41, 13.58], [-5.46, 3.48, 13.85], [-8.75, 1.3, 14.56], [-8.26, 3.94, 14.77], [-6.43, 1.76, 15.48], [-9.82, 2.83, 15.75], [-7.61, 0.24, 16.18], [-5.87, 4.34, 16.46], [-9.19, 1.37, 17.17], [-8.68, 3.86, 17.39], [-6.88, 0.88, 18.1], [-5.14, 4.99, 18.37], [-8.05, 2.4, 18.8], [-6.32, 3.47, 19.08], [-9.62, 1.28, 19.78], [-9.12, 3.93, 20.0], [-7.29, 1.75, 20.7], [-5.57, 2.82, 20.98], [-8.47, 0.23, 21.41], [-6.73, 4.33, 21.68], [-10.03, 1.36, 22.36], [-9.54, 3.84, 22.55], [-7.83, 0.7, 23.42], [-6.05, 4.93, 23.71], [-8.84, 2.42, 23.93], [-6.97, 3.16, 24.11], [-5.3, 1.27, 25.03], [-9.87, 3.95, 25.06], [-8.3, 2.05, 26.01], [-6.49, 2.83, 26.3], [-9.02, 0.17, 26.47], [-7.14, 4.75, 26.13], [-5.24, 1.84, 27.62], [-3.07, 0.72, 48.94], [-1.14, 4.91, 48.43], [-1.12, 2.63, 48.46], [-2.87, 2.24, 48.01], [-6.84, 0.76, 47.89], [-4.81, 2.69, 47.98], [-4.7, 4.96, 47.66], [-6.42, 2.24, 46.99], [-2.69, 4.03, 46.85], [-8.15, 4.94, 46.36], [-2.55, 1.45, 46.37], [-0.19, 5.16, 46.37], [-8.21, 2.59, 46.31], [-5.95, 4.01, 45.93], [-0.31, 2.38, 46.18], [-5.72, 1.43, 45.51], [-1.99, 5.0, 45.42], [-3.81, 2.57, 44.81], [-3.72, 4.98, 44.52], [-1.38, 3.52, 44.42], [-5.69, 5.0, 44.38], [-7.66, 5.16, 44.13], [-1.32, 0.91, 43.91], [-7.43, 2.35, 43.99], [-9.7, 4.93, 43.19], [-5.6, 3.54, 43.21], [-9.49, 2.52, 43.01], [-1.2, 2.44, 42.79], [-5.48, 0.94, 42.79], [-3.17, 2.39, 42.6], [-3.07, 5.17, 42.28], [-4.96, 2.44, 41.74], [-1.14, 3.99, 41.63], [-6.63, 4.93, 41.2], [-1.02, 1.4, 41.17], [-8.92, 5.12, 40.97], [-6.74, 2.5, 40.92], [-4.41, 4.0, 40.72], [-9.02, 2.33, 40.7], [-4.28, 1.41, 40.26], [-0.46, 5.04, 40.15], [-2.33, 2.57, 39.61], [-2.24, 4.99, 39.29], [-10.2, 3.52, 39.12], [-4.22, 5.04, 39.11], [-6.17, 5.1, 38.89], [-10.07, 0.92, 38.66], [-5.94, 2.34, 38.71], [-8.23, 4.93, 37.92], [-4.13, 3.54, 37.95], [-8.02, 2.52, 37.74], [-9.96, 2.44, 37.52], [-4.01, 0.94, 37.52], [-1.7, 2.39, 37.33], [-1.6, 5.17, 37.02], [-3.49, 2.44, 36.48], [-9.91, 3.99, 36.36], [-5.16, 4.93, 35.93], [-9.79, 1.4, 35.9], [-7.45, 5.12, 35.71], [-5.27, 2.5, 35.65], [-2.93, 4.0, 35.46], [-7.55, 2.33, 35.43], [-2.81, 1.41, 35.0], [-9.22, 5.04, 34.88], [-0.86, 2.57, 34.35], [-0.77, 4.99, 34.02], [-8.73, 3.52, 33.85], [-2.75, 5.04, 33.84], [-4.7, 5.1, 33.63], [-8.6, 0.94, 33.44], [-4.46, 2.36, 33.4], [-6.79, 4.93, 32.66], [-2.59, 3.58, 32.64], [-6.56, 2.57, 32.42], [-8.44, 2.37, 32.23], [-2.59, 0.98, 32.33], [-0.25, 2.44, 32.06], [-0.14, 5.07, 31.78], [-1.97, 2.37, 31.24], [-8.6, 3.86, 30.88], [-3.72, 4.91, 30.79], [-8.28, 1.22, 30.81], [-5.98, 5.04, 30.41], [-3.87, 2.51, 30.57], [-1.55, 3.71, 29.85], [-6.05, 2.18, 30.01], [-1.27, 1.05, 30.01], [-7.62, 4.78, 29.58], [-9.64, 2.38, 29.19], [-8.41, 0.68, 28.35], [-7.27, 3.39, 28.47], [-1.47, 5.05, 28.44], [-3.41, 0.23, 28.6], [-3.2, 2.52, 28.45], [-0.03, 4.0, 27.61]], "relaxed_positions_A": [[-2.31, 3.72, 7.06], [-0.01, 1.07, 7.4], [-3.55, 5.01, 7.95], [-1.18, 2.48, 8.23], [-4.76, 3.68, 8.71], [-2.76, 1.36, 9.12], [-2.37, 4.0, 9.63], [-0.43, 1.72, 10.16], [-3.85, 2.86, 10.54], [-1.61, 0.26, 10.92], [-5.05, 4.31, 11.28], [-3.2, 1.36, 11.88], [-2.72, 3.86, 12.19], [-0.9, 0.89, 12.87], [-4.28, 5.0, 13.15], [-2.07, 2.41, 13.58], [-0.34, 3.48, 13.85], [-3.63, 1.3, 14.56], [-3.14, 3.94, 14.77], [-1.31, 1.76, 15.48], [-4.7, 2.83, 15.75], [-2.49, 0.24, 16.18], [-0.75, 4.34, 16.46], [-4.07, 1.37, 17.17], [-3.56, 3.86, 17.39], [-1.76, 0.88, 18.1], [-0.02, 4.99, 18.37], [-2.93, 2.4, 18.8], [-1.21, 3.47, 19.08], [-4.5, 1.28, 19.78], [-4.0, 3.93, 20.0], [-2.18, 1.75, 20.7], [-0.45, 2.82, 20.98], [-3.36, 0.23, 21.41], [-1.62, 4.33, 21.68], [-4.94, 1.35, 22.41], [-4.41, 3.86, 22.66], [-2.6, 0.9, 23.32], [-0.87, 5.0, 23.55], [-3.8, 2.4, 24.03], [-2.03, 3.46, 24.3], [-0.13, 1.25, 24.93], [-4.77, 3.87, 25.38], [-2.9, 1.64, 25.96], [-1.07, 2.81, 26.06], [-4.16, 0.29, 26.59], [-2.43, 4.12, 26.93], [-0.77, 1.38, 27.53], [-7.43, 3.72, 7.06], [-5.13, 1.07, 7.4], [-8.67, 5.01, 7.95], [-6.3, 2.48, 8.23], [-9.88, 3.68, 8.71], [-7.87, 1.36, 9.12], [-7.49, 4.0, 9.63], [-5.55, 1.72, 10.16], [-8.97, 2.86, 10.54], [-6.73, 0.26, 10.92], [-10.17, 4.31, 11.28], [-8.32, 1.36, 11.88], [-7.84, 3.86, 12.19], [-6.02, 0.89, 12.87], [-9.4, 5.0, 13.15], [-7.19, 2.41, 13.58], [-5.46, 3.48, 13.85], [-8.75, 1.3, 14.56], [-8.26, 3.94, 14.77], [-6.43, 1.76, 15.48], [-9.82, 2.83, 15.75], [-7.61, 0.24, 16.18], [-5.87, 4.34, 16.46], [-9.19, 1.37, 17.17], [-8.68, 3.86, 17.39], [-6.88, 0.88, 18.1], [-5.14, 4.99, 18.37], [-8.05, 2.4, 18.8], [-6.32, 3.47, 19.08], [-9.62, 1.28, 19.78], [-9.12, 3.93, 20.0], [-7.29, 1.75, 20.7], [-5.57, 2.82, 20.98], [-8.47, 0.23, 21.41], [-6.73, 4.33, 21.68], [-10.03, 1.36, 22.36], [-9.54, 3.84, 22.54], [-7.83, 0.71, 23.42], [-6.05, 4.93, 23.71], [-8.83, 2.42, 23.93], [-6.98, 3.17, 24.11], [-5.31, 1.27, 25.03], [-9.86, 3.95, 25.06], [-8.29, 2.04, 26.0], [-6.49, 2.82, 26.29], [-9.01, 0.17, 26.46], [-7.12, 4.75, 26.13], [-5.23, 1.85, 27.62], [-3.07, 0.71, 48.95], [-1.14, 4.91, 48.43], [-1.12, 2.62, 48.46], [-2.87, 2.23, 48.01], [-6.83, 0.75, 47.89], [-4.81, 2.68, 47.99], [-4.7, 4.95, 47.66], [-6.42, 2.23, 47.0], [-2.69, 4.02, 46.86], [-8.14, 4.94, 46.36], [-2.55, 1.44, 46.38], [-0.19, 5.15, 46.37], [-8.21, 2.58, 46.31], [-5.95, 4.0, 45.94], [-0.31, 2.37, 46.19], [-5.72, 1.43, 45.51], [-1.99, 5.0, 45.42], [-3.81, 2.56, 44.81], [-3.72, 4.97, 44.53], [-1.38, 3.51, 44.43], [-5.69, 5.0, 44.39], [-7.66, 5.16, 44.13], [-1.32, 0.91, 43.92], [-7.42, 2.34, 44.0], [-9.7, 4.92, 43.19], [-5.6, 3.53, 43.22], [-9.49, 2.52, 43.01], [-1.19, 2.43, 42.79], [-5.48, 0.94, 42.79], [-3.17, 2.39, 42.61], [-3.07, 5.16, 42.29], [-4.96, 2.44, 41.75], [-1.14, 3.99, 41.63], [-6.63, 4.93, 41.21], [-1.02, 1.39, 41.17], [-8.92, 5.12, 40.98], [-6.74, 2.49, 40.92], [-4.4, 4.0, 40.73], [-9.02, 2.33, 40.7], [-4.28, 1.4, 40.27], [-0.45, 5.03, 40.15], [-2.33, 2.56, 39.62], [-2.24, 4.98, 39.29], [-10.2, 3.51, 39.12], [-4.22, 5.04, 39.11], [-6.17, 5.09, 38.9], [-10.07, 0.91, 38.67], [-5.94, 2.33, 38.71], [-8.23, 4.92, 37.93], [-4.13, 3.53, 37.95], [-8.02, 2.52, 37.75], [-9.96, 2.43, 37.53], [-4.01, 0.94, 37.53], [-1.7, 2.39, 37.34], [-1.6, 5.16, 37.02], [-3.49, 2.44, 36.48], [-9.91, 3.99, 36.36], [-5.16, 4.93, 35.94], [-9.79, 1.39, 35.91], [-7.45, 5.12, 35.71], [-5.27, 2.49, 35.66], [-2.93, 4.0, 35.46], [-7.55, 2.33, 35.44], [-2.81, 1.4, 35.0], [-9.22, 5.03, 34.89], [-0.86, 2.56, 34.35], [-0.77, 4.98, 34.03], [-8.73, 3.51, 33.85], [-2.75, 5.04, 33.85], [-4.7, 5.09, 33.63], [-8.6, 0.93, 33.43], [-4.45, 2.36, 33.4], [-6.79, 4.93, 32.65], [-2.58, 3.57, 32.64], [-6.55, 2.56, 32.44], [-8.44, 2.37, 32.23], [-2.57, 0.97, 32.34], [-0.24, 2.44, 32.06], [-0.15, 5.07, 31.79], [-1.97, 2.37, 31.24], [-8.59, 3.87, 30.9], [-3.71, 4.91, 30.79], [-8.25, 1.22, 30.81], [-5.96, 5.03, 30.4], [-3.86, 2.49, 30.57], [-1.56, 3.71, 29.85], [-6.05, 2.19, 30.01], [-1.26, 1.04, 30.01], [-7.62, 4.78, 29.58], [-9.63, 2.39, 29.2], [-8.41, 0.67, 28.34], [-7.3, 3.37, 28.47], [-1.47, 5.05, 28.44], [-3.41, 0.23, 28.6], [-3.19, 2.51, 28.44], [-0.03, 4.0, 27.61]], "largest_force_eV_per_A": 0.064}, "notes_on_the_results": {"warnings": ["HfZrO₄'s bare levels, and so the dipole, are those of its partly filled plane, and may be far from a real surface's. So may the line-up, where the crystals hardly bond.", "Ca₃Ti₂O₇'s bare levels, and so the dipole, are those of its partly filled plane, and may be far from a real surface's. So may the line-up, where the crystals hardly bond.", "The joined cell has rearranged, moving an atom of O in Ca₃Ti₂O₇ by 1.5 Å, and another search could end elsewhere.", "The crystals have begun to react or mix, and the values include that. These atoms have lost at least half of their shortest bonds to their own crystal, and are bonded to the other: 1 O of Ca₃Ti₂O₇ (from Ti to Zr)."]}, "run_times": ["structure search with the learned potential PET-MAD and D3 (192 atoms): 332 s on 16 vCPUs (Intel Xeon).", "r²SCAN+rVV10 potentials and edges of a bulk crystal in our DFT code, 2 runs (12 to 24 atoms): 6 to 9 s each on 16 vCPUs (AMD EPYC).", "HSE06 band edges of a bulk crystal in our DFT code (12 atoms): 9 s on 16 vCPUs (AMD EPYC).", "HSE06 band edges of a bulk crystal in our DFT code (24 atoms): 19 s on 60 vCPUs (AMD EPYC).", "r²SCAN+rVV10 relaxation of a slab in our DFT code, 5 runs (96 to 192 atoms): 119 to 1,019 s each on 16 vCPUs (AMD EPYC, Intel Xeon).", "r²SCAN+rVV10 single point of a slab in our DFT code, 5 runs (96 to 192 atoms): 69 to 391 s each on 16 vCPUs (Intel Xeon)."]}